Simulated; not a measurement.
{"material": "I4₁md NbAs(101) on Imma Zn₂SnO₄(010) [spinel (110)]", "family": "metals on semiconductors and insulators", "design": {"substrate": "Zn2SnO4", "film": "NbAs", "fit": 1}, "method": "One abrupt interface between two stoichiometric slabs in vacuum, at 0 K, with the film strained to the substrate. Indices are on the axes of each space group's standard setting. Each crystal was relaxed beforehand in r²SCAN+rVV10 in VASP. The learned potential PET-MAD ranked its faces and endings, and with D3 chose the arrangement, and but for magnetic metals and some other magnets set the film's thinning and inner displacements and each slab's far face, which DFT holds as they are. r²SCAN+rVV10 in our DFT code (PAW, 480 eV, dipole correction) relaxed up to 6 Å on each side of the interface, and the same atoms of each slab alone, for up to three pairs of endings. The values are those of the pair with the highest work of separation less the cost of its two cuts, which is the potential's less what the bare slabs gain in DFT. Band edges are those of the unstrained bulk crystals in HSE06, plus any spin–orbit shift from r²SCAN in VASP, lined up by the atoms' potentials in each slab's middle, and followed to the interface along any field there.", "check_against_measurements": {"summary": "The barriers were compared with published measurements on 249 pairs, whatever face was measured and with a pair's two barriers related by its measured gap, and were 0.45 eV off for electrons and 0.53 for holes (root mean square), with the largest misses on wide gaps. Their differences between two substrates under one metal beat predicting none, though for electrons only narrowly without the gaps of over 5 eV, but those between two metals on one substrate didn't: they were 0.44 eV off against 0.38, though 70% of those measured at 0.2 eV or more had the right sign. The works were compared with those of 62 pairs, mostly from liquid drops on ceramics or glass and then raised by 28% (the median by which the solid metals' calculated surface energies exceed their liquids' measured surface tensions), and were 0.76 J/m² too high on average, most of all on nitrides, SiC and diamond, and their differences were worse than predicting none (1.04 against 0.54 J/m²). The dipole is unchecked. Where two metals' barriers were calculated to differ by 0.65 eV or more, the measured difference was typically a third of that, so a ranking of metals is the calculation's, and may not hold in real contacts. The 25 electron barriers that were calculated at 0.6 eV or less, with 1.5 eV or more for holes, were 0.5 eV too low on average. About a fifth of the library was added after this comparison: most of its magnets, ordered alloys and semimetals, every crystal of over 24 atoms, and those with Pr, Nd or a noble gas. Eleven electron barriers with those metals, seven of them Cr's, were then 0.77 eV off, or 0.43 without Cr on BN, which was 2.2 eV too low. Three more were stopped unfinished.", "properties": {"electron barrier": {"bar": "missed, with an error in a change of substrate of 0.63 eV, against a bar of 0.40 and 1.31 for predicting no change", "least_change_taken_as_resolved": "0.65 eV"}, "hole barrier": {"bar": "missed, with an error in a change of substrate of 0.80 eV, against a bar of 0.40 and 1.71 for predicting no change", "least_change_taken_as_resolved": "0.8 eV"}}, "failed": {"a barrier's change between two metals on one substrate": "an error of 0.44 eV, against a bar of 0.40 and 0.38 for predicting no change", "work of separation": "an error in a change of 1.04 J/m², against a bar of 0.45 and 0.54 for predicting no change"}}, "warnings": ["Zn₂SnO₄ is a small ordered cell, which stands for a crystal whose mixed atoms are usually disordered. Its gap and band edges may differ from a random one's by a few tenths of an eV.", "Nothing tests whether the two crystals would react, or whether this interface could be grown. Other faces, endings or oxygen contents can give very different values."], "caution": "Some of these results are doubtful; see the notes after them.", "substrate": {"formula": "Zn2SnO4", "space_group": "Imma", "lattice_lengths_A": [5.984, 6.236, 8.66], "face": "(010)", "cells_in_the_ending": 1, "outer_planes_before_relaxing": "Sn₂O₄, Zn₄O₄ at 1.7 Å", "hse06_gap_eV": 2.82, "r2scan_rvv10_gap_without_spin_orbit_coupling_eV": 1.53, "spin_orbit_coupling_included": true, "bare_ionisation_energy_eV": 7.08, "bare_electron_affinity_eV": 4.26}, "film": {"formula": "NbAs", "space_group": "I4_1md", "lattice_lengths_A": [3.454, 3.454, 11.718], "face": "(101)", "cells_in_the_ending": 1, "outer_planes_before_relaxing": "As, Nb at 0.6 Å, Nb at 1.4 Å, As at 2.5 Å", "note": "The lattice lengths are the unstrained crystal's, and the bare levels the strained film's.", "bare_work_function_eV": 4.41}, "fit": "5 cells of NbAs(101) on 2 of Zn₂SnO₄(010), with [15-1] along [10-1], in 103.6 Å² and 304 atoms; the film is strained by +0.3% and −2.0% in the plane and +0.7% along its normal", "values": {"electron_barrier_eV": 0.1, "hole_barrier_eV": 2.72, "work_of_separation_J_per_m2": 2.58, "shortest_distance_across_A": 1.81, "interface_dipole_eV": 0.06}, "standard_errors": {"electron_barrier_eV": 0.2, "hole_barrier_eV": 0.2, "interface_dipole_eV": 0.2}, "definitions": {"electron_barrier_eV": "The substrate's conduction edge less the Fermi level.", "hole_barrier_eV": "The Fermi level less the substrate's valence edge.", "work_of_separation_J_per_m2": "The energy to part the interface into two relaxed slabs, with the film still strained.", "shortest_distance_across_A": "The shortest distance between an atom of the substrate and one of the film.", "interface_dipole_eV": "How far joining raises the film's levels against the substrate's, from where a common vacuum level puts them.", "standard_errors": "Rough allowances for tied endings, a field in a slab, charge in r²SCAN's bands or a semimetal's gap on the k-mesh. They aren't statistical, and leave out the method's own error."}, "search": ["the learned potential PET-MAD, with D3's dispersion, relaxed 32 placings of 4 pairs of endings, and has a work of separation of 2.69 J/m² for this one", "Zn₂SnO₄ ends, before relaxing and in one cell of its face, in Sn₂O₄, Zn₄O₄ at 1.7 Å", "NbAs ends, before relaxing and in one cell of its face, in As, Nb at 0.6 Å, Nb at 1.4 Å, As at 2.5 Å", "Zn₂SnO₄'s indices are on its ordered cell's axes, and its (010) is the (110) face of its parent spinel"], "other_endings": ["in the same DFT with Zn₂SnO₄ ending in Zn₄O₄, Sn₂O₄ at 1.6 Å, which ranks 1.37 J/m² behind: electron barrier 0.13 eV, hole barrier 2.68 eV, dipole −0.05 eV and work of separation 1.22 J/m² (its joined cell's furthest atom, of O, moved 0.85 Å; less sure, for charge in r²SCAN's own bands)"], "bonding": "shortest distance across 1.81 Å (Nb–O, the film's atom first); contacts within 1.17 times their covalent radii and 0.7 Å of both atoms' shortest: Nb–O 6.8 per nm² at 1.81–2.22 Å, As–O 1.0 per nm² at 1.87 Å, As–Sn 1.9 per nm² at 2.56–2.76 Å, Nb–Sn 2.9 per nm² at 2.71–3.40 Å", "structure": {"cell_A": [[5.984, 8.66, 0.0], [-5.984, 8.66, 0.0], [0.0, 0.0, 51.2]], "symbols": "Zn Zn Zn Zn O O O O O O Sn Sn O O Zn Zn Zn Zn O O O O O O Sn Sn O O Zn Zn Zn Zn O O O O O O Sn Sn O O Zn Zn Zn Zn O O O O O O Sn Sn O O Zn Zn Zn Zn O O O O O O Sn Sn O O Zn Zn Zn Zn O O O O O O Sn Sn O O Zn Zn Zn Zn O O O O O O Sn Sn O O Zn Zn Zn Zn O O O O O O Sn Sn O O Zn Zn Zn Zn O O O O O O Sn Sn O O Zn Zn Zn Zn O O O O O O Sn Sn O O Zn Zn Zn Zn O O O O O O Sn Sn O O Zn Zn Zn Zn O O O O O O Sn Sn O O Zn Zn Zn Zn O O O O O O Sn Sn O O Zn Zn Zn Zn O O O O O O Sn Sn O O Zn Zn Zn Zn O O O O O O Sn Sn O O Zn Zn Zn Zn O O O O O O Sn Sn O O As Nb Nb As As Nb Nb As As Nb Nb As As Nb Nb As As Nb Nb As As Nb Nb As As Nb Nb As As Nb Nb As As Nb Nb As As Nb Nb As As Nb Nb As As Nb Nb As As Nb Nb As As Nb Nb As As Nb Nb As As Nb Nb As As Nb Nb As As Nb Nb As As Nb Nb As As Nb Nb As", "substrate_atoms": 224, "positions_from_the_learned_potential_A": [[1.5, 6.5, 6.97], [-1.5, 15.15, 6.97], [0.0, 3.57, 7.16], [-2.99, 9.41, 7.16], [1.45, 8.42, 6.73], [1.54, 4.57, 6.73], [4.53, 8.42, 6.73], [-1.54, 13.23, 6.73], [2.99, 6.36, 8.28], [0.0, 6.63, 8.28], [-2.99, 12.95, 8.12], [0.0, 0.03, 8.12], [-2.99, 10.92, 8.31], [-0.0, 2.07, 8.31], [-1.5, 10.82, 9.82], [-4.49, 10.82, 9.82], [2.99, 7.51, 9.86], [0.0, 5.48, 9.86], [-1.6, 12.93, 9.77], [-1.39, 8.72, 9.77], [1.6, 4.27, 9.77], [-4.59, 8.72, 9.77], [-0.0, 2.04, 11.25], [-2.99, 10.95, 11.25], [0.0, 0.0, 11.33], [2.99, 4.33, 11.33], [0.0, 6.62, 11.43], [2.99, 6.37, 11.43], [1.5, 6.49, 12.89], [4.49, 6.49, 12.89], [0.0, 3.11, 12.89], [-2.99, 9.88, 12.89], [1.4, 8.65, 12.89], [1.59, 4.34, 12.89], [4.59, 8.65, 12.89], [-1.59, 13.0, 12.89], [2.99, 6.37, 14.34], [0.0, 15.28, 14.34], [2.99, 4.33, 14.45], [0.0, 8.66, 14.45], [-2.99, 10.95, 14.55], [0.0, 10.7, 14.55], [-1.5, 10.82, 16.01], [1.5, 2.16, 16.01], [2.99, 7.44, 16.01], [0.0, 5.55, 16.01], [-1.59, 12.98, 16.01], [-1.4, 8.67, 16.01], [1.59, 4.32, 16.01], [-4.59, 8.67, 16.01], [0.0, 2.04, 17.46], [-2.99, 10.95, 17.46], [0.0, 0.0, 17.57], [2.99, 4.33, 17.57], [0.0, 15.28, 17.67], [2.99, 6.37, 17.67], [1.5, 6.49, 19.12], [4.49, 6.49, 19.12], [0.0, 11.77, 19.12], [-2.99, 9.88, 19.12], [1.4, 8.65, 19.12], [1.59, 4.34, 19.12], [4.59, 8.65, 19.12], [-1.59, 13.0, 19.12], [2.99, 6.37, 20.58], [0.0, 15.28, 20.58], [2.99, 4.33, 20.68], [0.0, 0.0, 20.68], [-2.99, 10.95, 20.79], [0.0, 2.04, 20.79], [-1.5, 10.82, 22.24], [1.5, 2.16, 22.24], [2.99, 7.44, 22.24], [0.0, 5.55, 22.24], [-1.59, 12.98, 22.24], [-1.4, 8.67, 22.24], [1.59, 4.32, 22.24], [-4.59, 8.67, 22.24], [0.0, 2.04, 23.7], [-2.99, 10.95, 23.7], [0.0, 0.0, 23.8], [2.99, 4.33, 23.8], [0.0, 6.62, 23.91], [2.99, 6.37, 23.91], [1.49, 6.52, 25.3], [-1.47, 15.14, 25.31], [-0.01, 3.08, 25.35], [-2.98, 9.83, 25.28], [1.38, 8.69, 25.41], [1.56, 4.33, 25.34], [4.6, 8.66, 25.38], [-1.57, 12.99, 25.34], [2.99, 6.35, 26.66], [-0.0, 15.26, 26.85], [-2.99, 12.98, 26.86], [-0.01, 17.29, 26.99], [-2.99, 10.95, 26.88], [-0.05, 2.08, 27.12], [-1.65, 10.71, 28.47], [-4.44, 10.78, 28.3], [3.17, 7.56, 28.1], [-0.14, 5.26, 28.04], [-1.7, 13.05, 28.46], [-1.37, 8.74, 28.44], [1.47, 4.3, 28.35], [-4.5, 8.72, 28.44], [1.08, 2.32, 31.79], [-3.14, 11.08, 29.7], [-4.69, 8.04, 30.41], [2.79, 4.46, 29.96], [0.12, 14.66, 30.39], [2.6, 6.49, 29.63], [-4.49, 6.5, 6.97], [-1.5, 6.49, 6.97], [0.0, 12.23, 7.16], [2.99, 9.41, 7.16], [-4.53, 8.42, 6.73], [1.54, 13.23, 6.73], [-1.46, 8.42, 6.73], [-1.54, 4.57, 6.73], [-2.99, 6.36, 8.28], [0.0, 15.29, 8.28], [2.99, 12.95, 8.12], [0.0, 8.69, 8.12], [2.99, 10.92, 8.31], [-0.0, 10.72, 8.31], [4.49, 10.82, 9.82], [1.5, 10.82, 9.82], [-2.99, 7.51, 9.86], [0.0, 14.14, 9.86], [-1.6, 4.27, 9.77], [4.59, 8.72, 9.77], [1.6, 12.93, 9.77], [1.39, 8.72, 9.77], [-0.0, 10.7, 11.25], [2.99, 10.95, 11.25], [0.0, 8.66, 11.33], [-2.99, 4.33, 11.33], [0.0, 15.28, 11.43], [-2.99, 6.37, 11.43], [-4.49, 6.49, 12.89], [-1.5, 6.49, 12.89], [0.0, 11.77, 12.89], [2.99, 9.88, 12.89], [-4.59, 8.65, 12.89], [1.59, 13.0, 12.89], [-1.4, 8.65, 12.89], [-1.59, 4.34, 12.89], [-2.99, 6.37, 14.34], [0.0, 6.62, 14.34], [-2.99, 4.33, 14.45], [5.98, 8.66, 14.45], [2.99, 10.95, 14.55], [0.0, 2.04, 14.55], [4.49, 10.82, 16.01], [1.5, 10.82, 16.01], [-2.99, 7.44, 16.01], [0.0, 14.21, 16.01], [-1.59, 4.32, 16.01], [4.59, 8.67, 16.01], [1.59, 12.98, 16.01], [1.4, 8.67, 16.01], [0.0, 10.7, 17.46], [2.99, 10.95, 17.46], [0.0, 8.66, 17.57], [2.99, 12.99, 17.57], [0.0, 6.62, 17.67], [-2.99, 6.37, 17.67], [-4.49, 6.49, 19.12], [-1.5, 6.49, 19.12], [0.0, 3.11, 19.12], [2.99, 9.88, 19.12], [-4.59, 8.65, 19.12], [1.59, 13.0, 19.12], [-1.4, 8.65, 19.12], [-1.59, 4.34, 19.12], [-2.99, 6.37, 20.58], [0.0, 6.62, 20.58], [-2.99, 4.33, 20.68], [0.0, 8.66, 20.68], [2.99, 10.95, 20.79], [0.0, 10.7, 20.79], [-1.5, 2.16, 22.24], [1.5, 10.82, 22.24], [-2.99, 7.44, 22.24], [0.0, 14.21, 22.24], [-1.59, 4.32, 22.24], [4.59, 8.67, 22.24], [1.59, 12.98, 22.24], [1.4, 8.67, 22.24], [0.0, 10.7, 23.7], [2.99, 10.95, 23.7], [0.0, 8.66, 23.8], [-2.99, 4.33, 23.8], [0.0, 15.28, 23.91], [-2.99, 6.37, 23.91], [1.47, 15.14, 25.33], [-1.5, 6.51, 25.3], [-0.01, 11.73, 25.38], [3.0, 9.89, 25.35], [-4.61, 8.65, 25.4], [1.58, 12.97, 25.36], [-1.37, 8.65, 25.38], [-1.6, 4.3, 25.41], [-3.01, 6.33, 26.68], [0.01, 6.66, 26.79], [2.94, 12.97, 26.94], [0.02, 8.7, 27.0], [2.93, 10.93, 27.07], [-0.03, 10.75, 27.14], [4.37, 10.67, 28.43], [1.43, 10.82, 28.56], [-2.81, 7.58, 28.09], [-0.07, 14.1, 28.41], [-1.77, 4.48, 28.58], [4.62, 8.71, 28.46], [1.52, 12.9, 28.49], [1.52, 8.75, 28.55], [0.4, 10.91, 30.34], [3.35, 11.12, 30.04], [1.23, 7.79, 30.37], [2.67, 13.29, 30.16], [1.39, 5.05, 31.56], [-3.39, 6.66, 29.7], [-2.6, 9.27, 44.47], [-0.46, 9.26, 43.19], [-3.03, 7.54, 42.51], [1.04, 7.53, 41.94], [-1.72, 9.27, 41.03], [0.66, 9.27, 39.95], [-2.1, 7.54, 39.13], [2.03, 7.53, 38.54], [-0.73, 9.27, 37.73], [1.64, 9.28, 36.62], [-1.13, 7.54, 35.8], [-2.98, 9.27, 35.24], [0.23, 9.35, 34.46], [-3.34, 7.54, 33.31], [-0.19, 7.67, 32.66], [-2.05, 9.26, 31.85], [-2.6, 12.73, 44.47], [-0.46, 12.73, 43.19], [-3.03, 11.0, 42.51], [1.04, 11.0, 41.94], [-1.72, 12.73, 41.03], [0.66, 12.73, 39.95], [-2.1, 11.0, 39.13], [2.03, 11.0, 38.54], [-0.73, 12.73, 37.73], [1.62, 12.73, 36.59], [-1.12, 11.03, 35.83], [-2.99, 12.72, 35.21], [0.25, 12.71, 34.33], [-3.48, 10.93, 33.3], [0.03, 10.84, 32.1], [-1.86, 12.67, 32.1], [3.38, 7.54, 44.47], [-0.46, 16.19, 43.19], [2.95, 5.8, 42.51], [1.04, 14.46, 41.94], [4.27, 7.53, 41.03], [0.66, 16.19, 39.95], [3.88, 5.8, 39.13], [-3.96, 5.8, 38.54], [-0.73, 16.2, 37.73], [-4.36, 7.53, 36.61], [-1.12, 14.45, 35.78], [2.99, 7.52, 35.21], [0.25, 16.21, 34.38], [2.55, 5.76, 33.28], [-0.08, 14.53, 32.26], [3.97, 7.6, 31.99], [3.38, 11.0, 44.47], [-0.46, 2.33, 43.19], [2.95, 9.27, 42.51], [-4.95, 9.26, 41.94], [4.27, 11.0, 41.03], [0.66, 2.34, 39.95], [3.88, 9.27, 39.13], [-3.96, 9.26, 38.54], [-0.73, 2.34, 37.73], [-4.35, 11.0, 36.65], [4.82, 9.26, 35.81], [2.98, 11.02, 35.15], [0.21, 2.32, 34.52], [2.56, 9.24, 33.27], [-0.11, 0.71, 32.53], [3.9, 10.96, 31.83], [-2.6, 5.81, 44.47], [-0.46, 5.8, 43.19], [2.95, 12.73, 42.51], [1.04, 4.07, 41.94], [-1.72, 5.8, 41.03], [0.66, 5.8, 39.95], [-2.1, 4.07, 39.13], [2.03, 4.07, 38.54], [-0.73, 5.81, 37.73], [1.63, 5.8, 36.63], [-1.16, 4.08, 35.81], [-3.0, 5.8, 35.2], [0.25, 5.78, 34.44], [2.58, 12.8, 33.16], [0.03, 3.95, 32.51], [-1.76, 5.82, 32.06]], "relaxed_positions_A": [[1.5, 6.5, 6.97], [-1.5, 15.15, 6.97], [0.0, 3.57, 7.16], [-2.99, 9.41, 7.16], [1.45, 8.42, 6.73], [1.54, 4.57, 6.73], [4.53, 8.42, 6.73], [-1.54, 13.23, 6.73], [2.99, 6.36, 8.28], [0.0, 6.63, 8.28], [-2.99, 12.95, 8.12], [0.0, 0.03, 8.12], [-2.99, 10.92, 8.31], [-0.0, 2.07, 8.31], [-1.5, 10.82, 9.82], [-4.49, 10.82, 9.82], [2.99, 7.51, 9.86], [0.0, 5.48, 9.86], [-1.6, 12.93, 9.77], [-1.39, 8.72, 9.77], [1.6, 4.27, 9.77], [-4.59, 8.72, 9.77], [-0.0, 2.04, 11.25], [-2.99, 10.95, 11.25], [0.0, 0.0, 11.33], [2.99, 4.33, 11.33], [0.0, 6.62, 11.43], [2.99, 6.37, 11.43], [1.5, 6.49, 12.89], [4.49, 6.49, 12.89], [0.0, 3.11, 12.89], [-2.99, 9.88, 12.89], [1.4, 8.65, 12.89], [1.59, 4.34, 12.89], [4.59, 8.65, 12.89], [-1.59, 13.0, 12.89], [2.99, 6.37, 14.34], [0.0, 15.28, 14.34], [2.99, 4.33, 14.45], [0.0, 8.66, 14.45], [-2.99, 10.95, 14.55], [0.0, 10.7, 14.55], [-1.5, 10.82, 16.01], [1.5, 2.16, 16.01], [2.99, 7.44, 16.01], [0.0, 5.55, 16.01], [-1.59, 12.98, 16.01], [-1.4, 8.67, 16.01], [1.59, 4.32, 16.01], [-4.59, 8.67, 16.01], [0.0, 2.04, 17.46], [-2.99, 10.95, 17.46], [0.0, 0.0, 17.57], [2.99, 4.33, 17.57], [0.0, 15.28, 17.67], [2.99, 6.37, 17.67], [1.5, 6.49, 19.12], [4.49, 6.49, 19.12], [0.0, 11.77, 19.12], [-2.99, 9.88, 19.12], [1.4, 8.65, 19.12], [1.59, 4.34, 19.12], [4.59, 8.65, 19.12], [-1.59, 13.0, 19.12], [2.99, 6.37, 20.58], [0.0, 15.28, 20.58], [2.99, 4.33, 20.68], [0.0, 0.0, 20.68], [-2.99, 10.95, 20.79], [0.0, 2.04, 20.79], [-1.5, 10.82, 22.24], [1.5, 2.16, 22.24], [2.99, 7.44, 22.24], [0.0, 5.55, 22.24], [-1.59, 12.98, 22.24], [-1.4, 8.67, 22.24], [1.59, 4.32, 22.24], [-4.59, 8.67, 22.24], [0.0, 2.04, 23.7], [-2.99, 10.95, 23.7], [0.0, 0.0, 23.8], [2.99, 4.33, 23.8], [0.0, 6.62, 23.91], [2.99, 6.37, 23.91], [1.49, 6.51, 25.31], [-1.47, 15.13, 25.32], [-0.01, 3.09, 25.36], [-2.97, 9.82, 25.3], [1.39, 8.68, 25.39], [1.57, 4.33, 25.33], [4.6, 8.67, 25.37], [-1.58, 12.99, 25.33], [2.99, 6.33, 26.65], [-0.01, 15.26, 26.84], [-3.0, 12.97, 26.87], [-0.0, 17.3, 26.97], [-2.99, 10.95, 26.88], [-0.05, 2.07, 27.12], [-1.62, 10.71, 28.5], [-4.43, 10.75, 28.31], [3.2, 7.54, 28.1], [-0.14, 5.3, 28.09], [-1.71, 13.04, 28.45], [-1.34, 8.74, 28.44], [1.46, 4.29, 28.34], [-4.48, 8.7, 28.37], [1.15, 2.34, 31.77], [-3.13, 11.08, 29.68], [-4.87, 7.97, 30.31], [2.78, 4.45, 29.97], [0.09, 14.72, 30.35], [2.59, 6.49, 29.61], [-4.49, 6.5, 6.97], [-1.5, 6.49, 6.97], [0.0, 12.23, 7.16], [2.99, 9.41, 7.16], [-4.53, 8.42, 6.73], [1.54, 13.23, 6.73], [-1.46, 8.42, 6.73], [-1.54, 4.57, 6.73], [-2.99, 6.36, 8.28], [0.0, 15.29, 8.28], [2.99, 12.95, 8.12], [0.0, 8.69, 8.12], [2.99, 10.92, 8.31], [-0.0, 10.72, 8.31], [4.49, 10.82, 9.82], [1.5, 10.82, 9.82], [-2.99, 7.51, 9.86], [0.0, 14.14, 9.86], [-1.6, 4.27, 9.77], [4.59, 8.72, 9.77], [1.6, 12.93, 9.77], [1.39, 8.72, 9.77], [-0.0, 10.7, 11.25], [2.99, 10.95, 11.25], [0.0, 8.66, 11.33], [-2.99, 4.33, 11.33], [0.0, 15.28, 11.43], [-2.99, 6.37, 11.43], [-4.49, 6.49, 12.89], [-1.5, 6.49, 12.89], [0.0, 11.77, 12.89], [2.99, 9.88, 12.89], [-4.59, 8.65, 12.89], [1.59, 13.0, 12.89], [-1.4, 8.65, 12.89], [-1.59, 4.34, 12.89], [-2.99, 6.37, 14.34], [0.0, 6.62, 14.34], [-2.99, 4.33, 14.45], [5.98, 8.66, 14.45], [2.99, 10.95, 14.55], [0.0, 2.04, 14.55], [4.49, 10.82, 16.01], [1.5, 10.82, 16.01], [-2.99, 7.44, 16.01], [0.0, 14.21, 16.01], [-1.59, 4.32, 16.01], [4.59, 8.67, 16.01], [1.59, 12.98, 16.01], [1.4, 8.67, 16.01], [0.0, 10.7, 17.46], [2.99, 10.95, 17.46], [0.0, 8.66, 17.57], [2.99, 12.99, 17.57], [0.0, 6.62, 17.67], [-2.99, 6.37, 17.67], [-4.49, 6.49, 19.12], [-1.5, 6.49, 19.12], [0.0, 3.11, 19.12], [2.99, 9.88, 19.12], [-4.59, 8.65, 19.12], [1.59, 13.0, 19.12], [-1.4, 8.65, 19.12], [-1.59, 4.34, 19.12], [-2.99, 6.37, 20.58], [0.0, 6.62, 20.58], [-2.99, 4.33, 20.68], [0.0, 8.66, 20.68], [2.99, 10.95, 20.79], [0.0, 10.7, 20.79], [-1.5, 2.16, 22.24], [1.5, 10.82, 22.24], [-2.99, 7.44, 22.24], [0.0, 14.21, 22.24], [-1.59, 4.32, 22.24], [4.59, 8.67, 22.24], [1.59, 12.98, 22.24], [1.4, 8.67, 22.24], [0.0, 10.7, 23.7], [2.99, 10.95, 23.7], [0.0, 8.66, 23.8], [-2.99, 4.33, 23.8], [0.0, 15.28, 23.91], [-2.99, 6.37, 23.91], [1.47, 15.13, 25.35], [-1.5, 6.51, 25.32], [-0.01, 11.74, 25.39], [3.0, 9.89, 25.36], [-4.61, 8.65, 25.37], [1.59, 12.97, 25.36], [-1.36, 8.65, 25.37], [-1.6, 4.31, 25.4], [-3.0, 6.34, 26.69], [0.01, 6.67, 26.79], [2.95, 12.98, 26.96], [0.03, 8.71, 27.0], [2.95, 10.95, 27.06], [-0.01, 10.75, 27.12], [4.37, 10.66, 28.45], [1.43, 10.83, 28.58], [-2.78, 7.57, 28.14], [-0.1, 14.11, 28.43], [-1.78, 4.5, 28.6], [4.65, 8.7, 28.46], [1.5, 12.91, 28.47], [1.56, 8.76, 28.5], [0.34, 10.89, 30.3], [3.32, 11.11, 30.02], [1.27, 7.86, 30.34], [2.59, 13.31, 30.19], [1.38, 5.08, 31.55], [-3.41, 6.67, 29.73], [-2.61, 9.27, 44.47], [-0.46, 9.26, 43.19], [-3.04, 7.53, 42.5], [1.03, 7.53, 41.94], [-1.72, 9.26, 41.03], [0.65, 9.26, 39.95], [-2.11, 7.53, 39.13], [2.02, 7.53, 38.54], [-0.74, 9.27, 37.73], [1.62, 9.27, 36.6], [-1.14, 7.53, 35.8], [-2.98, 9.27, 35.25], [0.21, 9.33, 34.41], [-3.34, 7.53, 33.32], [-0.2, 7.63, 32.61], [-2.06, 9.24, 31.88], [-2.61, 12.73, 44.47], [-0.46, 12.72, 43.19], [-3.04, 11.0, 42.5], [1.03, 10.99, 41.94], [-1.72, 12.73, 41.03], [0.65, 12.73, 39.95], [-2.11, 11.0, 39.13], [2.02, 10.99, 38.54], [-0.74, 12.73, 37.73], [1.6, 12.72, 36.58], [-1.12, 11.02, 35.82], [-2.99, 12.71, 35.23], [0.23, 12.71, 34.29], [-3.49, 10.94, 33.33], [-0.03, 10.83, 32.08], [-1.87, 12.68, 32.11], [3.37, 7.53, 44.47], [-0.46, 16.19, 43.19], [2.94, 5.8, 42.5], [1.03, 14.46, 41.94], [4.26, 7.53, 41.03], [0.65, 16.19, 39.95], [3.88, 5.8, 39.13], [-3.96, 5.8, 38.54], [-0.74, 16.19, 37.73], [-4.38, 7.53, 36.6], [-1.12, 14.46, 35.77], [2.98, 7.51, 35.21], [0.23, 16.21, 34.34], [2.55, 5.76, 33.31], [-0.11, 14.53, 32.33], [3.98, 7.62, 32.01], [3.37, 11.0, 44.47], [-0.46, 2.33, 43.19], [2.94, 9.26, 42.5], [-4.95, 9.26, 41.94], [4.26, 10.99, 41.03], [0.65, 2.33, 39.95], [3.88, 9.26, 39.13], [-3.96, 9.26, 38.54], [-0.74, 2.34, 37.73], [-4.36, 10.99, 36.64], [4.81, 9.26, 35.81], [2.97, 11.01, 35.16], [0.19, 2.32, 34.5], [2.55, 9.23, 33.27], [-0.08, 0.75, 32.49], [3.89, 10.95, 31.8], [-2.61, 5.8, 44.47], [-0.46, 5.79, 43.19], [2.94, 12.73, 42.5], [1.03, 4.06, 41.94], [-1.72, 5.8, 41.03], [0.65, 5.8, 39.95], [-2.11, 4.07, 39.13], [2.02, 4.06, 38.54], [-0.74, 5.8, 37.73], [1.62, 5.79, 36.61], [-1.17, 4.07, 35.82], [-3.02, 5.79, 35.21], [0.23, 5.77, 34.41], [2.58, 12.78, 33.15], [0.06, 3.9, 32.47], [-1.79, 5.79, 32.12]], "largest_force_eV_per_A": 0.056}, "notes_on_the_results": {"known_limit": "The crystals have begun to react or mix, which the values include, where atoms have lost at least half of their shortest bonds to their own crystal and are bonded to the other: 3 O of Zn₂SnO₄ (from Zn to Nb) and 1 Sn of Zn₂SnO₄ (from O to Nb). Against measurements of liquid metals on crystals with a gap, this method's works of separation did worse than predicting no change. They are those of ideal, clean faces, and can be many times the measured ones, above all on diamond, SiC and nitrides. Our DFT code often warns that a k-mesh, which is shifted off Γ, lacks the crystal's symmetry. For 107 bulk crystals with that warning, the HSE06 gaps were within 0.1 eV of VASP's. Its effect on the slabs is untested.", "warnings": ["The Fermi level has reached r²SCAN's own conduction band, whose carriers hold it back, so the barriers are less sure. The edges are read just behind the relaxed atoms.", "The joined cell has rearranged, moving an atom of O in Zn₂SnO₄ by 2.5 Å, and another search could end elsewhere."]}, "run_times": ["structure search with the learned potential PET-MAD and D3 (304 atoms): 1,942 s on 16 vCPUs (AMD EPYC).", "r²SCAN+rVV10 potentials and edges of a bulk crystal in our DFT code (14 atoms): 10 s on 16 vCPUs (AMD EPYC).", "HSE06 band edges of a bulk crystal in our DFT code (14 atoms): 15 s on 16 vCPUs (AMD EPYC).", "r²SCAN+rVV10 relaxation of a slab in our DFT code, 5 runs (80 to 304 atoms): 92 to 1,745 s each on 16 vCPUs (AMD EPYC, Intel Xeon).", "r²SCAN+rVV10 single point of a slab in our DFT code, 5 runs (80 to 304 atoms): 37 to 727 s each on 16 vCPUs (AMD EPYC, Intel Xeon)."]}